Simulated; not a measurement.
{"title": "Ordered monolayers of R–PO(OH)₂ (R = phenyl) on bare β-Mo₂N(001)", "method": "Plane-wave PAW DFT in VASP 6.6.1, at 0 K with no vibrations. rev-vdW-DF2 relaxed the structures, and r²SCAN+rVV10, optB88-vdW and BEEF-vdW are single points on those. The three vdW-DFs use VASP's recommended PAW datasets at 500 eV, and r²SCAN+rVV10 harder ones at 600 eV. The single points have real-space projectors, a dipole correction and on a metal a finer mesh of k-points than the relaxations. Smearing is Gaussian, of 0.15 eV on a metal and otherwise 0.03, and energies are extrapolated to none. At each density, rigid molecules with extended chains were packed from random starts, the learned potential PET-MAD-S with D3 relaxed and varied the best of those, and DFT relaxed the lowest few. The free molecule is the lowest of up to four conformers, with its chain extended. A second search on the potential began from the lowest arrangements of the heads and their protons that it had found with ethyl tails. Further searches started with a ring lying flat on the face, and at each density also with an upright molecule beside it. That one was free to leave the face.", "known_errors": "This kind of calculation missed our marks against measured monolayers, each of which was compared at its measured density, or else at the one with the lowest energy per molecule. For 33 layers the change of work function was off by 0.5 to 0.6 eV (69 to 87%, by the functional), mostly too negative, which is about as poor as guessing one value. Only 8 of those were measured from a clean face, and there rev-vdW-DF2 was off by 0.4 eV (56%). The tilts of 22 were off by 23° (109%), mostly too large. The thicknesses of 13 were off by 18%, and the densities of 18 by 19%, both mostly too small. The energies are unchecked. A second, harder search of 55 random layers found a packing over 0.1 eV lower for 3 of them, by up to 0.3 eV (16%). It moved their changes of work function, which depend strongly on the packing, by about 0.14 eV (12%) on average, and by up to 1.6 eV. Finer k-points moved 16 layers' energies by at most 0.02 eV (0.3% on average). The layer is a perfect crystal with at most three molecules in its cell, on a flat face. So small a cell can space the heads unevenly, which overstates a layer's crowding. A real layer has disordered chains, domains and pinholes, and may rebuild the face, as thiolates do on Cu, Ag and Au by binding adatoms. The search started from the stated form of the head, with acidic protons free to move, so another form may be lower. No barrier to forming the layer, or to its falling apart, was calculated. The energies leave out the entropy that a gas loses on binding, and any solvent, so they don't by themselves say which density forms. ", "face": {"name": "bare β-Mo₂N(001)", "made": "The slab was cut from the bulk crystal, with 4 atomic layers. The lowest 2 are held at the bulk's places. The best arrangements from annealing with the learned potential PET-MAD-S were at most 0.01 eV lower in DFT. It keeps the lattice constants of r²SCAN+rVV10, and was relaxed again in each layer's own cell.", "caveat": "In r²SCAN+rVV10 this slab is slightly lower with weak magnetic moments, which may be an artefact of the functional. The values here are with no spin.", "known_error": "The values are for the face as it was prepared, unless a doubt says otherwise. "}, "molecule": {"formula": "C₆H₇O₃P", "smiles": "OP(=O)(O)c1ccccc1", "R": "phenyl"}, "equation": "R–PO(OH)₂ → RPO₃H* + ½ H₂", "notation": "* marks what is on the face, and a negative energy is downhill from the clean face and the gas. A tilt is from the face's normal, and the thickness runs from the clean face's highest atom to each molecule's highest, both other than H, and is averaged over the cell's molecules. The change of work function is that of the vacuum level over the face, against that under the slab.", "layers": [{"molecules_per_nm²": 3.69, "area_per_molecule_Å²": 27.1, "molecules_in_the_cell": 2, "k_points": "5×7", "energy_per_area_in_rev-vdW-DF2_eV_per_nm²": -13.2, "work_function_of_the_clean_slab_eV": {"rev-vdW-DF2": 4.13, "r²SCAN+rVV10": 3.8, "optB88-vdW": 4.15, "BEEF-vdW": 4.06}, "tilt_of_each_tail_degrees": [5, 1], "thickness_Å": 6.8, "each_molecule's_bonds_to_the_face_Å": ["O–Mo 2.13, O–Mo 2.16, O–Mo 2.16", "O–Mo 2.12, O–Mo 2.18, O–Mo 2.26"], "packings_relaxed_with_the_potential": 236, "DFT's_other_packings_above_it_eV_per_molecule": [0.11, 0.15, 0.17, 0.26], "doubts": ["Some of these results are doubtful; see the notes after them."], "notes_on_the_results": {"doubts": ["Protons moved as it relaxed. In each cell the molecules have given 1 to the face, where by the equation they give none. The values are of the relaxed structure."]}}], "structure_of_one_layer": {"molecules_per_nm²": 3.69, "cell_Å": [[-3.004, 9.011, 0.0], [-6.007, 0.0, 0.0], [0.0, 0.0, 36.0]], "atoms_Å": ["Mo -6.01 3.00 1.00 held", "N -1.50 1.50 1.11 held", "Mo 0.00 0.00 1.22 held", "Mo -4.51 1.50 2.97 held", "N -3.00 0.00 3.09 held", "Mo -7.51 7.51 3.20 held", "Mo -0.02 0.00 5.06", "N -4.51 7.51 5.03", "Mo -3.01 6.01 5.29", "Mo -7.48 7.54 6.92", "N -6.03 5.98 7.20", "Mo -4.46 7.43 7.10", "Mo -3.00 0.00 1.00 held", "N -7.51 7.51 1.11 held", "Mo -6.01 6.01 1.22 held", "Mo -4.51 7.51 2.97 held", "N -3.00 6.01 3.09 held", "Mo -4.51 4.51 3.20 held", "Mo -5.98 6.00 5.12", "N -1.49 4.50 5.10", "Mo -6.01 3.01 5.37", "Mo -4.62 4.36 7.10", "N -3.00 3.02 7.85", "Mo -1.72 4.56 7.16", "Mo -3.00 6.01 1.00 held", "N -4.51 4.51 1.11 held", "Mo -3.00 3.00 1.22 held", "Mo -1.50 4.51 2.97 held", "N -6.01 3.00 3.09 held", "Mo -1.50 1.50 3.20 held", "Mo -3.01 3.02 5.13", "N -4.51 1.52 5.06", "Mo -2.99 -0.00 5.29", "Mo -1.47 1.58 7.06", "N -0.00 0.04 7.11", "Mo -4.32 1.49 7.12", "O 1.41 1.34 9.25", "P 0.29 2.39 9.60", "O -1.07 1.82 9.14", "O 0.64 3.79 9.05", "C 0.22 2.55 11.39", "C -0.87 2.05 12.11", "C -0.90 2.18 13.50", "C 0.16 2.79 14.17", "C 1.25 3.30 13.45", "C 1.28 3.18 12.06", "H 3.02 3.00 8.88", "H -1.70 1.58 11.58", "H -1.75 1.79 14.07", "H 0.14 2.88 15.26", "H 2.08 3.79 13.96", "H 2.12 3.59 11.49", "O -2.18 5.26 9.17", "P -2.71 6.61 9.65", "O -4.06 7.11 9.16", "O -1.56 7.69 9.17", "C -2.71 6.63 11.44", "C -3.77 7.22 12.14", "C -3.75 7.23 13.53", "C -2.68 6.67 14.22", "C -1.62 6.08 13.52", "C -1.63 6.05 12.13", "H -1.70 8.68 9.38", "H -4.61 7.65 11.58", "H -4.58 7.69 14.08", "H -2.67 6.68 15.31", "H -0.79 5.62 14.06", "H -0.82 5.58 11.57"]}, "run_times": ["rev-vdW-DF2 relaxation of a molecule in VASP, with the learned potential PET-MAD-S choosing the steps, 2 runs (17 atoms): 363 to 450 s each on 32 vCPUs (AMD EPYC, Intel Xeon).", "single points of a molecule in VASP, in rev-vdW-DF2, optB88-vdW, BEEF-vdW (17 atoms): 207 s on 32 vCPUs (Intel Xeon).", "single points of a molecule in VASP, in r²SCAN+rVV10 (17 atoms): 248 s on 32 vCPUs (AMD EPYC).", "rev-vdW-DF2 relaxation of a molecule in VASP, with the learned potential PET-MAD-S choosing the steps (2 atoms): 160 s on 8 vCPUs (AMD EPYC).", "single points of a molecule in VASP, in rev-vdW-DF2, optB88-vdW, BEEF-vdW (2 atoms): 206 s on 8 vCPUs (AMD EPYC).", "single points of a molecule in VASP, in r²SCAN+rVV10 (2 atoms): 183 s on 8 vCPUs (AMD EPYC).", "search over packings with the learned potential PET-MAD-S and D3, 8 runs (60 to 68 atoms): 715 to 1,199 s each on 32 vCPUs (AMD EPYC, Intel Xeon).", "rev-vdW-DF2 relaxation in VASP, with the learned potential PET-MAD-S choosing the steps, 5 runs (68 atoms): 2,792 to 10,461 s each on 32 vCPUs (AMD EPYC, Intel Xeon).", "rev-vdW-DF2 relaxation in VASP, with the learned potential PET-MAD-S choosing the steps, 2 runs (36 atoms): 2,650 to 6,013 s each on 16 vCPUs (AMD EPYC).", "single points in VASP, in rev-vdW-DF2, optB88-vdW, BEEF-vdW (68 atoms): 5,223 s on 32 vCPUs (AMD EPYC).", "single points in VASP, in r²SCAN+rVV10, 2 runs (36 to 68 atoms): 5,450 to 5,565 s each on 32 vCPUs (AMD EPYC, Intel Xeon).", "single points in VASP, in rev-vdW-DF2, with spin (68 atoms): 1,455 s on 32 vCPUs (AMD EPYC).", "single points in VASP, in rev-vdW-DF2, optB88-vdW, BEEF-vdW (36 atoms): 4,224 s on 16 vCPUs (AMD EPYC)."]}